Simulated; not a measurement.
{"property": "how strain changes a point defect's energies", "host": "β-Si3N4", "formula": "Si3N4", "defect": "an interstitial Pt", "symbol": "Pt_i", "method": "Plane-wave PAW DFT, in a supercell of 168 sites with one k-point away from Γ, Gaussian smearing of 0.01 eV and no symmetry, at 0 K and without vibrations, dispersion or spin–orbit coupling. Each charge starts from its own lowest site, structure and spin, which a search of many sites, rebonded shapes and random moves had found in r²SCAN and HSE06, without strain. HSE06 relaxed the atoms to 0.005 eV/Å without strain, and to 0.01 at each strain of the series. DD-r²SCAN and r²SCAN each moved the atoms again, without strain. Each method has its own lattice and elastic constants, and its cutoff's middle is 510 eV in HSE06, 570 eV in DD-r²SCAN and 570 eV in r²SCAN. DD-r²SCAN is a dielectric-dependent global hybrid on r²SCAN, whose 24.8% of exact exchange is the inverse of r²SCAN's optical permittivity. Each relaxed cell was searched for lower electronic states, with an open shell's net spin held. A strained one starts from the unstrained structure and magnetic order, so another form may come lower under strain. Dipoles come from the stress less the perfect supercell's, averaged over the defect's own symmetry. Charged formation energies have Kumagai and Oba's correction, with r²SCAN's static permittivity and its slope in the strain. Their dipoles take the band edge's own slope, in place of the program's estimated offset.", "known_error": "Against measurements, and as a share of their mean size, HSE06 missed the volumes of 12 dopants in Si, Ge, GaAs and diamond by 20% on average, the pressure shifts of 16 levels in Si, Ge, GaAs and InP by 19%, and the traceless dipoles of 6 defects in Si and diamond by 26%, with every clear sign right. Most of those levels' shifts are largely the band's own. No other host was checked, and so no oxide or nitride.", "definitions": "Strain and stress are positive in tension. The conventional cell's a lies along x and its b in the plane of x and y, and tensors are listed as xx, yy, zz, yz, xz and xy. The elastic dipole is minus the formation energy's slope in the strain, with the atoms' chemical potentials fixed. The relaxation volume is that energy's slope in the pressure, where 1 Å³ is 6.24 meV/GPa. It's the crystal's change of volume at a fixed number of sites. An atom's listed neighbours are only its nearest, and may leave out bonds that are over about a tenth longer. A charged defect's values depend on where its electrons go, and have the Fermi level tied to the valence band's top unless they name the conduction band. Where a strain splits either edge, dipoles and slopes take its mean, while the series takes the highest valence state and the lowest conduction one. Under biaxial strain the crystal is a film on the named plane with a free face, and under uniaxial stress a bar along the named direction with free sides, both by linear elasticity. Slopes are for the printed orientation under each equivalent plane or direction. The series takes at each sign the one that lowers the energy most, as if the defect could turn. Each charge is oriented and turned by itself, so the difference of two charges' printed slopes needn't be a level's. The values hold only for the printed form and its copies under the host's symmetry. Any form on an unlike site or along an unlike bond wasn't strained, though it can lie close in energy and have slopes of the other sign.", "notes": ["By the search it can also take the charge +2, at which it wasn't strained.", "All the methods share a supercell and k-point that needn't have the host's symmetry. Where an unpaired electron has nearly equal orbitals to choose from, that can pick one or turn the dipole."], "host_crystal": {"space_group": "P6_3/m", "a_b_c_Å": {"HSE06": [7.598, 7.598, 2.903], "DD-r²SCAN": [7.566, 7.566, 2.892], "r²SCAN": [7.605, 7.605, 2.906]}, "volume_per_atom_Å3": {"HSE06": 10.36, "DD-r²SCAN": 10.24, "r²SCAN": 10.4}, "bulk_modulus_GPa": {"HSE06": 257, "DD-r²SCAN": 269, "r²SCAN": 254}, "elastic_constants_in_HSE06_GPa": {"C11": 439, "C12": 199, "C13": 116, "C33": 571, "C44": 109, "C66": 120}, "band_gap_eV": {"HSE06": 5.78, "DD-r²SCAN": 7.01, "r²SCAN": 4.99}, "gap_under_pressure_meV_per_GPa": {"HSE06": 13.8, "DD-r²SCAN": 14.1, "r²SCAN": 14.4}, "dipole_to_add_per_unit_charge_for_the_conduction_band_in_HSE06_eV": [-4.3, -4.3, 21.1, 0.0, 0.0, 0.0]}, "states": [{"charge": 1, "net_spin_μB": 1, "structure_in_HSE06": {"point_group_within_0.04_Å": "-1", "in_words": "One Pt lies between the sites, with 4 N at 2.40 Å, 2 N at 2.66 Å and 6 Si at 2.80 to 2.84 Å. The largest moments, in μB, are 0.69 on Pt.", "nearest_atoms_Å": ["Pt 0.00 0.00 0.00", "N 1.00 -2.07 0.71", "N 1.33 1.86 0.71", "N -1.33 -1.86 -0.71", "N -1.00 2.07 -0.71", "N 2.54 -0.20 -0.75", "N -2.54 0.20 0.75", "Si -0.24 2.68 0.75", "Si 0.24 -2.68 -0.76", "Si 2.25 1.51 -0.76", "Si -2.25 -1.51 0.76", "Si 2.50 -1.14 0.72", "Si -2.50 1.14 -0.72"]}, "Bader_charges_and_volumes_in_HSE06": "Pt +0.30 e and 19.3 Å³; the perfect host's N -2.39 e and 15.7 Å³; the perfect host's Si +3.19 e and 3.2 Å³", "elastic_dipole_eV": {"HSE06": [11.4, 1.2, 4.3, 0.9, -1.6, -3.7], "DD-r²SCAN": [12.6, 1.8, 3.9, 0.9, -1.6, -3.7], "r²SCAN": [11.7, 1.5, 4.6, 1.0, -1.6, -3.6]}, "relaxation_volume_Å3": {"HSE06": 3.6, "DD-r²SCAN": 3.7, "r²SCAN": 3.8}, "relaxation_volume_with_the_Fermi_level_at_the_conduction_band_Å3": {"HSE06": 5.8, "DD-r²SCAN": 5.9, "r²SCAN": 6.1}, "slopes_of_the_formation_energy": {"meV_per_%_of_biaxial_strain": {"(0 0 1)": {"HSE06": -108, "DD-r²SCAN": -129, "r²SCAN": -114}}, "meV_per_%_of_strain_under_uniaxial_stress": {"[1 0 0]": {"HSE06": -104, "DD-r²SCAN": -114, "r²SCAN": -105}, "[1 1 0]": {"HSE06": 51, "DD-r²SCAN": 47, "r²SCAN": 48}, "[0 1 0]": {"HSE06": -41, "DD-r²SCAN": -44, "r²SCAN": -41}}}}, {"charge": 0, "net_spin_μB": 0, "structure_in_HSE06": {"point_group_within_0.1_Å": "-6", "in_words": "One Pt lies between the sites, with 3 N at 2.37 Å and 3 Si at 2.67 Å.", "nearest_atoms_Å": ["Pt 0.00 0.00 0.00", "N 1.00 -2.15 0.00", "N -2.36 0.21 0.00", "N 1.36 1.94 0.00", "Si -2.18 -1.55 0.00", "Si 2.43 -1.12 0.00", "Si -0.25 2.66 0.00"]}, "Bader_charges_and_volumes_in_HSE06": "Pt -0.17 e and 20.9 Å³", "elastic_dipole_eV": {"HSE06": [4.4, 4.4, 8.0, 0.0, 0.0, 0.0], "DD-r²SCAN": [5.1, 5.1, 7.7, 0.0, 0.0, 0.0], "r²SCAN": [4.7, 4.7, 8.4, 0.0, 0.0, 0.0]}, "relaxation_volume_Å3": {"HSE06": 3.4, "DD-r²SCAN": 3.5, "r²SCAN": 3.7}, "slopes_of_the_formation_energy": {"meV_per_%_of_biaxial_strain": {"(0 0 1)": {"HSE06": -55, "DD-r²SCAN": -71, "r²SCAN": -61}}, "meV_per_%_of_strain_under_uniaxial_stress": {"[1 0 0], [1 1 0], [0 1 0]": {"HSE06": -16, "DD-r²SCAN": -20, "r²SCAN": -18}}}}, {"charge": -2, "net_spin_μB": 0, "structure_in_HSE06": {"point_group_within_0.1_Å": "-6", "in_words": "One Pt lies between the sites, with 3 Si at 2.47 to 2.48 Å, 3 N at 2.65 Å and 6 N at 2.96 Å.", "nearest_atoms_Å": ["Pt 0.00 0.00 0.00", "Si 2.24 -1.05 0.00", "Si -0.21 2.46 0.00", "Si -2.03 -1.42 0.00", "N 1.09 -2.42 0.00", "N -2.64 0.26 0.00", "N 1.54 2.16 0.00", "N 2.55 -0.17 -1.50", "N 2.55 -0.17 1.50", "N -1.42 -2.12 1.50", "N -1.13 2.29 -1.50", "N -1.13 2.29 1.50", "N -1.42 -2.12 -1.50"]}, "Bader_charges_and_volumes_in_HSE06": "Pt -1.33 e and 25.0 Å³", "elastic_dipole_eV": {"HSE06": [3.6, 3.6, 13.5, 0.0, 0.0, 0.0], "DD-r²SCAN": [4.6, 4.6, 13.7, 0.0, 0.0, 0.0], "r²SCAN": [4.8, 4.8, 13.8, 0.0, 0.0, 0.0]}, "relaxation_volume_Å3": {"HSE06": 4.2, "DD-r²SCAN": 4.4, "r²SCAN": 4.8}, "relaxation_volume_with_the_Fermi_level_at_the_conduction_band_Å3": {"HSE06": -0.3, "DD-r²SCAN": -0.1, "r²SCAN": 0.2}, "slopes_of_the_formation_energy": {"meV_per_%_of_biaxial_strain": {"(0 0 1)": {"HSE06": -17, "DD-r²SCAN": -38, "r²SCAN": -41}}, "meV_per_%_of_strain_under_uniaxial_stress": {"[1 0 0], [1 1 0], [0 1 0]": {"HSE06": -5, "DD-r²SCAN": -11, "r²SCAN": -12}}}}], "levels": [{"transition": "(+1/0)", "above_the_valence_band_eV": {"HSE06": 1.85, "DD-r²SCAN": 2.5, "r²SCAN": 1.22}, "growth_of_its_distance_from_the_valence_band_meV_per_GPa": {"HSE06": -1, "DD-r²SCAN": -1, "r²SCAN": -1}, "growth_of_its_distance_from_the_conduction_band_meV_per_GPa": {"HSE06": 15, "DD-r²SCAN": 15, "r²SCAN": 15}}, {"transition": "(0/-2)", "above_the_valence_band_eV": {"HSE06": 4.14, "DD-r²SCAN": 4.77, "r²SCAN": 3.32}, "growth_of_its_distance_from_the_valence_band_meV_per_GPa": {"HSE06": 2, "DD-r²SCAN": 3, "r²SCAN": 3}, "growth_of_its_distance_from_the_conduction_band_meV_per_GPa": {"HSE06": 12, "DD-r²SCAN": 11, "r²SCAN": 11}}], "agreement_of_the_methods": "Each of the defect's volumes and slopes has 3 methods. Of the 14 that aren't close to zero, they agree on every sign, and their range is a median 9% of the largest size. They agree on the order of the charges' volumes.", "series_in_HSE06": {"hydrostatic_pressure": {"volume_change_%": [-1.5, 0.0, 1.5], "pressure_GPa": [3.96, 0.0, -3.74], "band_gap_eV": [5.837, 5.784, 5.731], "charge_+1": {"change_in_formation_energy_meV": [88, 0, -83], "the_same_at_the_conduction_band_meV": [141, 0, -136], "mean_distance_from_Pt_to_its_6_nearest_N_Å": [2.477, 2.487, 2.496]}, "charge_0": {"change_in_formation_energy_meV": [85, 0, -80], "mean_distance_from_Pt_to_its_3_nearest_N_Å": [2.359, 2.367, 2.375]}, "charge_-2": {"change_in_formation_energy_meV": [96, 0, -99], "mean_distance_from_Pt_to_its_3_nearest_Si_Å": [2.467, 2.473, 2.479]}, "(+1/0)_above_the_valence_band_eV": [1.846, 1.849, 1.852], "(0/-2)_above_the_valence_band_eV": [4.148, 4.143, 4.134]}, "biaxial_strain_on_(0 0 1)": {"strain_%": [-2.0, -1.0, 0.0, 1.0, 2.0], "stress_GPa": [-12.24, -6.02, 0.0, 5.8, 11.34], "volume_change_per_unit_strain": 1.59, "band_gap_eV": [5.433, 5.61, 5.784, 5.918, 5.763], "rise_of_the_valence_top_beyond_its_mean_slope_meV": [2, 1, 0, 1, 4], "charge_+1": {"change_in_formation_energy_meV": [247, 116, 0, -102, -188], "the_same_at_the_conduction_band_meV": [-104, -58, 0, 33, -208], "mean_distance_from_Pt_to_its_6_nearest_N_Å": [2.453, 2.47, 2.487, 2.504, 2.522]}, "charge_0": {"change_in_formation_energy_meV": [136, 61, 0, -49, -88], "mean_distance_from_Pt_to_its_3_nearest_N_Å": [2.329, 2.348, 2.367, 2.387, 2.408]}, "charge_-2": {"change_in_formation_energy_meV": [20, 10, 0, -13, -36], "mean_distance_from_Pt_to_its_3_nearest_Si_Å": [2.443, 2.459, 2.473, 2.487, 2.498]}, "(+1/0)_above_the_valence_band_eV": [1.738, 1.794, 1.849, 1.901, 1.949], "(0/-2)_above_the_valence_band_eV": [4.085, 4.117, 4.143, 4.161, 4.169]}, "uniaxial_stress_along_[1 0 0]_unless_another_is_named": {"strain_%": [-1.0, 0.0, 1.0], "stress_GPa": [-3.38, 0.0, 3.43], "volume_change_per_unit_strain": 0.46, "band_gap_eV": [5.732, 5.784, 5.831], "charge_+1": {"direction": ["[1 1 0]", null, "[1 0 0]"], "change_in_formation_energy_meV": [-49, 0, -102], "the_same_at_the_conduction_band_meV": [-101, 0, -54], "mean_distance_from_Pt_to_its_6_nearest_N_Å": [2.481, 2.487, 2.491]}, "charge_0": {"change_in_formation_energy_meV": [16, 0, -16], "mean_distance_from_Pt_to_its_3_nearest_N_Å": [2.363, 2.367, 2.373]}, "charge_-2": {"change_in_formation_energy_meV": [-22, 0, -23], "mean_distance_from_Pt_to_its_3_nearest_Si_Å": [2.474, 2.473, 2.482]}, "(+1/0)_above_the_valence_band_eV": [1.914, 1.849, 1.934], "(0/-2)_above_the_valence_band_eV": [4.124, 4.143, 4.139]}}, "run_times": ["HSE06 relaxation and search for lower states of the perfect supercell, in the DFT code (168 atoms): 25 s on one H200.", "HSE06 relaxation and search for lower states, in the DFT code, 3 runs (169 atoms): 27 to 31 s each on one H100.", "HSE06 relaxations and searches for lower states under strain of the perfect supercell, in the DFT code, 3 runs (168 atoms): 36 to 72 s each on one H200.", "HSE06 relaxations and searches for lower states under strain of the perfect supercell, in the DFT code (168 atoms): 38 s on one H100.", "HSE06 relaxations and searches for lower states under strain, in the DFT code, 3 runs (169 atoms): 153 to 180 s each on one H100.", "DD-r²SCAN relaxation and search for lower states of the perfect supercell, in the DFT code (168 atoms): 33 s on one H100.", "DD-r²SCAN relaxation and search for lower states, in the DFT code, 3 runs (169 atoms): 41 to 56 s each on one H100.", "r²SCAN relaxation and search for lower states of the perfect supercell, in the DFT code (168 atoms): 95 s on 8 vCPUs (AMD EPYC).", "r²SCAN relaxation and search for lower states, in the DFT code, 3 runs (169 atoms): 112 to 297 s each on 8 vCPUs (AMD EPYC, Intel Xeon)."]}